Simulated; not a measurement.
{"material": "I4/mmm TiAl₃(112) on R-3m RbLuSe₂(10-14)", "family": "metals on semiconductors and insulators", "design": {"substrate": "RbLuSe2", "film": "TiAl3", "fit": 1}, "method": "One abrupt interface between two stoichiometric slabs in vacuum, at 0 K, with the film strained to the substrate. Indices are on the axes of each space group's standard setting. Each crystal was relaxed beforehand in r²SCAN+rVV10 in VASP. The learned potential PET-MAD ranked its faces and endings, and with D3 chose the arrangement, and but for magnetic metals and some other magnets set the film's thinning and inner displacements and each slab's far face, which DFT holds as they are. r²SCAN+rVV10 in our DFT code (PAW, 480 eV, dipole correction) relaxed up to 6 Å on each side of the interface, and the same atoms of each slab alone, for up to three pairs of endings. The values are those of the pair with the highest work of separation less the cost of its two cuts, which is the potential's less what the bare slabs gain in DFT. Band edges are those of the unstrained bulk crystals in HSE06, plus any spin–orbit shift from r²SCAN in VASP, lined up by the atoms' potentials in each slab's middle, and followed to the interface along any field there.", "check_against_measurements": {"summary": "The barriers were compared with published measurements on 249 pairs, whatever face was measured and with a pair's two barriers related by its measured gap, and were 0.45 eV off for electrons and 0.53 for holes (root mean square), with the largest misses on wide gaps. Their differences between two substrates under one metal beat predicting none, though for electrons only narrowly without the gaps of over 5 eV, but those between two metals on one substrate didn't: they were 0.44 eV off against 0.38, though 70% of those measured at 0.2 eV or more had the right sign. The works were compared with those of 62 pairs, mostly from liquid drops on ceramics or glass and then raised by 28% (the median by which the solid metals' calculated surface energies exceed their liquids' measured surface tensions), and were 0.76 J/m² too high on average, most of all on nitrides, SiC and diamond, and their differences were worse than predicting none (1.04 against 0.54 J/m²). The dipole is unchecked. Where two metals' barriers were calculated to differ by 0.65 eV or more, the measured difference was typically a third of that, so a ranking of metals is the calculation's, and may not hold in real contacts. The 25 electron barriers that were calculated at 0.6 eV or less, with 1.5 eV or more for holes, were 0.5 eV too low on average. About a fifth of the library was added after this comparison: most of its magnets, ordered alloys and semimetals, every crystal of over 24 atoms, and those with Pr, Nd or a noble gas. Eleven electron barriers with those metals, seven of them Cr's, were then 0.77 eV off, or 0.43 without Cr on BN, which was 2.2 eV too low. Three more were stopped unfinished.", "properties": {"electron barrier": {"bar": "missed, with an error in a change of substrate of 0.63 eV, against a bar of 0.40 and 1.31 for predicting no change", "least_change_taken_as_resolved": "0.65 eV"}, "hole barrier": {"bar": "missed, with an error in a change of substrate of 0.80 eV, against a bar of 0.40 and 1.71 for predicting no change", "least_change_taken_as_resolved": "0.8 eV"}}, "failed": {"a barrier's change between two metals on one substrate": "an error of 0.44 eV, against a bar of 0.40 and 0.38 for predicting no change", "work of separation": "an error in a change of 1.04 J/m², against a bar of 0.45 and 0.54 for predicting no change"}}, "known_limit": "Against measurements of liquid metals on crystals with a gap, this method's works of separation did worse than predicting no change. They are those of ideal, clean faces, and can be many times the measured ones, above all on diamond, SiC and nitrides. Where our DFT code holds a lanthanide's 4f shell in the core, it uses pslibrary's PAW files with an added f projector. That projector was set by agreement with VASP, so a repeat in VASP isn't wholly independent.", "warnings": ["The 4f electrons of Lu are held in the core, as for a trivalent atom, by pslibrary's PAW files with an added f projector that was set by agreement with VASP.", "Nothing tests how far the two crystals would react in time, or whether this interface could be grown. Other faces, endings or oxygen contents can give very different values."], "substrate": {"formula": "RbLuSe2", "space_group": "R-3m", "lattice_lengths_A": [4.111, 4.111, 23.668], "face": "(10-14)", "cells_in_the_ending": 1, "outer_planes_before_relaxing": "RbLuSe, Se at 0.5 Å", "on_the_relaxed_bare_face": "each element's outermost atom lies at a depth of 0.0 Å for Rb, 0.1 Å for Se and 0.6 Å for Lu", "hse06_gap_eV": 2.65, "r2scan_rvv10_gap_without_spin_orbit_coupling_eV": 2.34, "spin_orbit_coupling_included": true, "bare_ionisation_energy_eV": 4.75, "bare_electron_affinity_eV": 2.09}, "film": {"formula": "TiAl3", "space_group": "I4/mmm", "lattice_lengths_A": [3.816, 3.816, 8.548], "face": "(112)", "cells_in_the_ending": 1, "outer_planes_before_relaxing": "TiAl₃, TiAl₃ at 2.3 Å", "on_the_relaxed_bare_face": "each element's outermost atom lies at a depth of 0.0 Å for Al and 0.2 Å for Ti", "note": "The lattice lengths are the unstrained crystal's, and the bare levels the strained film's.", "bare_work_function_eV": 4.2}, "fit": "4 cells of TiAl₃(112) on 3 of RbLuSe₂(10-14), with [11-1] along [3-2-1-1], in 113.6 Å² and 168 atoms; the film is strained by +4.3% and −0.2% in the plane and −0.2% along its normal", "values": {"electron_barrier_eV": 0.89, "hole_barrier_eV": 1.76, "work_of_separation_J_per_m2": 0.67, "shortest_distance_across_A": 2.72, "interface_dipole_eV": 1.21}, "standard_errors": {}, "definitions": {"electron_barrier_eV": "The substrate's conduction edge less the Fermi level.", "hole_barrier_eV": "The Fermi level less the substrate's valence edge.", "work_of_separation_J_per_m2": "The energy to part the interface into two relaxed slabs, with the film still strained.", "shortest_distance_across_A": "The shortest distance between an atom of the substrate and one of the film.", "interface_dipole_eV": "How far joining raises the film's levels against the substrate's, from where a common vacuum level puts them."}, "search": ["the learned potential PET-MAD, with D3's dispersion, relaxed 32 placings, and has a work of separation of 0.73 J/m² for this one", "RbLuSe₂ ends, before relaxing and in one cell of its face, in RbLuSe, Se at 0.5 Å", "TiAl₃ ends, before relaxing and in one cell of its face, in TiAl₃, TiAl₃ at 2.3 Å"], "other_endings": [], "bonding": "shortest distance across 2.72 Å (Al–Se, the film's atom first); contacts within 1.17 times their covalent radii and 0.7 Å of both atoms' shortest: Al–Se 1.8 per nm² at 2.72–2.74 Å, Ti–Se 2.6 per nm² at 2.86–3.01 Å, Al–Lu 2.6 per nm² at 3.05–3.30 Å, Ti–Rb 0.9 per nm² at 3.23 Å, Al–Rb 6.2 per nm² at 3.42–3.82 Å, Ti–Lu 0.9 per nm² at 3.48 Å", "structure": {"cell_A": [[4.111, 9.207, 0.0], [-12.333, 0.0, 0.0], [0.0, 0.0, 43.2]], "symbols": "Se Rb Lu Se Se Rb Lu Se Se Rb Lu Se Se Rb Lu Se Se Rb Lu Se Se Rb Lu Se Se Rb Lu Se Se Rb Lu Se Se Rb Lu Se Se Rb Lu Se Se Rb Lu Se Se Rb Lu Se Se Rb Lu Se Se Rb Lu Se Se Rb Lu Se Se Rb Lu Se Se Rb Lu Se Se Rb Lu Se Ti Al Al Al Ti Al Al Al Ti Al Al Al Ti Al Al Al Ti Al Al Al Ti Al Al Al Ti Al Al Al Ti Al Al Al Ti Al Al Al Ti Al Al Al Ti Al Al Al Ti Al Al Al Ti Al Al Al Ti Al Al Al Ti Al Al Al Ti Al Al Al Ti Al Al Al Ti Al Al Al Ti Al Al Al Ti Al Al Al Ti Al Al Al Ti Al Al Al Ti Al Al Al Ti Al Al Al", "substrate_atoms": 72, "positions_from_the_learned_potential_A": [[-4.11, 2.72, 6.67], [-2.05, 9.16, 6.65], [-6.17, 4.48, 7.19], [-4.11, 6.46, 7.14], [-6.17, 4.55, 9.88], [-4.11, 1.83, 9.94], [-4.11, 6.52, 9.96], [-6.17, 8.41, 10.18], [-4.11, 6.39, 12.81], [-6.17, 3.7, 13.04], [-6.17, 8.3, 13.04], [-4.11, 1.02, 13.27], [-6.17, 8.22, 15.86], [-4.11, 5.54, 16.09], [-4.11, 0.93, 16.09], [-6.17, 2.85, 16.32], [-4.12, 0.82, 18.91], [-6.18, 7.36, 19.17], [-6.15, 2.76, 19.18], [-4.14, 4.7, 19.4], [-6.13, 2.63, 22.16], [-8.23, 0.03, 22.03], [-8.23, 4.56, 22.25], [-6.17, 6.51, 22.51], [0.0, 2.72, 6.67], [2.06, 9.16, 6.65], [-2.06, 4.48, 7.19], [0.0, 6.46, 7.14], [-2.05, 4.55, 9.88], [0.0, 1.83, 9.94], [-0.0, 6.52, 9.96], [-2.06, 8.41, 10.18], [-0.0, 6.39, 12.81], [-2.06, 3.7, 13.04], [-2.06, 8.3, 13.04], [-0.0, 1.02, 13.27], [-2.06, 8.22, 15.86], [-0.0, 5.54, 16.09], [-0.0, 0.93, 16.09], [-2.06, 2.85, 16.32], [-0.0, 0.83, 18.91], [-2.07, 7.35, 19.2], [-2.07, 2.77, 19.12], [-0.01, 4.71, 19.34], [-2.09, 2.64, 21.85], [0.03, 9.14, 22.1], [-4.15, 4.55, 22.25], [-2.16, 6.48, 22.69], [-8.22, 2.72, 6.67], [-6.16, 9.16, 6.65], [-10.28, 4.48, 7.19], [-8.22, 6.46, 7.14], [-10.28, 4.55, 9.88], [-8.22, 1.83, 9.94], [-8.22, 6.52, 9.96], [2.05, 8.41, 10.18], [-8.22, 6.39, 12.81], [-10.28, 3.7, 13.04], [2.06, 8.3, 13.04], [-8.22, 1.02, 13.27], [2.06, 8.22, 15.86], [-8.22, 5.54, 16.09], [-8.22, 0.93, 16.09], [-10.28, 2.85, 16.32], [-8.21, 0.84, 18.89], [2.07, 7.33, 19.2], [-10.27, 2.76, 19.14], [-8.19, 4.67, 19.41], [-10.27, 2.61, 21.92], [-0.08, 0.01, 22.16], [-0.04, 4.46, 22.14], [1.97, 6.29, 22.53], [-1.87, 4.22, 36.47], [-4.52, 5.19, 36.55], [-4.17, 2.41, 36.49], [-1.69, 1.3, 36.49], [-3.85, 6.68, 34.27], [-1.28, 5.54, 34.2], [-1.03, 2.66, 34.24], [-3.6, 3.81, 34.24], [-2.74, 2.26, 31.97], [-5.32, 3.41, 31.97], [-3.0, 5.14, 31.97], [-0.43, 3.99, 31.97], [-4.73, 4.73, 29.7], [-2.16, 3.57, 29.69], [0.16, 5.3, 29.69], [-2.41, 6.45, 29.69], [-1.58, 4.92, 27.35], [-4.12, 6.06, 27.43], [-3.9, 3.16, 27.43], [-1.31, 2.06, 27.44], [-5.64, 2.73, 25.04], [-2.95, 1.72, 25.15], [-0.63, 3.39, 25.15], [-3.35, 4.47, 25.24], [-9.07, 1.92, 36.47], [0.62, 2.89, 36.55], [-11.36, 0.11, 36.49], [-4.77, 8.21, 36.49], [1.28, 4.38, 34.27], [-8.48, 3.24, 34.2], [-8.22, 0.36, 34.24], [-10.79, 1.51, 34.24], [-5.83, 9.17, 31.97], [-0.18, 1.11, 31.97], [-10.19, 2.83, 31.97], [-7.63, 1.68, 31.97], [0.41, 2.42, 29.7], [-9.36, 1.27, 29.69], [-7.04, 3.0, 29.69], [-9.61, 4.15, 29.69], [-8.77, 2.59, 27.39], [1.0, 3.78, 27.41], [-11.06, 0.88, 27.46], [-4.37, 8.9, 27.45], [-0.46, 0.46, 25.35], [-6.04, 8.68, 25.18], [-7.85, 1.01, 25.28], [-10.54, 2.21, 25.13], [0.18, 8.83, 36.47], [-6.58, 0.59, 36.55], [-2.11, 7.02, 36.49], [0.37, 5.9, 36.49], [-5.91, 2.08, 34.27], [-3.34, 0.93, 34.2], [1.03, 7.26, 34.24], [-1.54, 8.41, 34.24], [-0.69, 6.87, 31.97], [-3.26, 8.02, 31.97], [-5.05, 0.53, 31.97], [1.62, 8.59, 31.97], [-6.78, 0.12, 29.7], [-0.11, 8.18, 29.69], [-1.9, 0.69, 29.69], [-4.47, 1.84, 29.69], [-3.61, 0.31, 27.46], [-6.18, 1.47, 27.45], [-1.81, 7.77, 27.44], [0.76, 6.63, 27.42], [-3.48, 7.31, 25.12], [-0.84, 6.34, 25.03], [1.43, 8.04, 25.24], [-1.23, 9.15, 25.29], [-7.01, 6.53, 36.47], [2.67, 7.5, 36.55], [-9.31, 4.71, 36.49], [-6.83, 3.6, 36.49], [3.34, 8.98, 34.27], [-6.42, 7.84, 34.2], [-6.16, 4.96, 34.24], [-8.74, 6.11, 34.24], [-7.88, 4.56, 31.97], [1.88, 5.71, 31.97], [-8.14, 7.44, 31.97], [-5.57, 6.29, 31.97], [2.47, 7.03, 29.7], [-7.3, 5.88, 29.69], [-4.98, 7.6, 29.69], [-7.55, 8.75, 29.69], [-6.68, 7.19, 27.36], [3.07, 8.35, 27.52], [-9.03, 5.49, 27.42], [-6.43, 4.32, 27.39], [1.62, 5.12, 25.06], [-8.14, 4.05, 25.23], [-5.82, 5.65, 25.03], [-8.44, 6.91, 25.23]], "relaxed_positions_A": [[-4.11, 2.72, 6.67], [-2.05, 9.16, 6.65], [-6.17, 4.48, 7.19], [-4.11, 6.46, 7.14], [-6.17, 4.55, 9.88], [-4.11, 1.83, 9.94], [-4.11, 6.52, 9.96], [-6.17, 8.41, 10.18], [-4.11, 6.39, 12.81], [-6.17, 3.7, 13.04], [-6.17, 8.3, 13.04], [-4.11, 1.02, 13.27], [-6.17, 8.22, 15.86], [-4.11, 5.54, 16.09], [-4.11, 0.93, 16.09], [-6.17, 2.85, 16.32], [-4.12, 0.83, 18.9], [-6.18, 7.38, 19.17], [-6.16, 2.76, 19.16], [-4.14, 4.69, 19.38], [-6.12, 2.64, 22.09], [-8.23, 0.04, 22.02], [-8.22, 4.53, 22.22], [-6.18, 6.48, 22.49], [0.0, 2.72, 6.67], [2.06, 9.16, 6.65], [-2.06, 4.48, 7.19], [0.0, 6.46, 7.14], [-2.05, 4.55, 9.88], [0.0, 1.83, 9.94], [-0.0, 6.52, 9.96], [-2.06, 8.41, 10.18], [0.0, 6.39, 12.81], [-2.06, 3.7, 13.04], [-2.06, 8.3, 13.04], [0.0, 1.02, 13.27], [-2.06, 8.22, 15.86], [0.0, 5.54, 16.09], [0.0, 0.93, 16.09], [-2.06, 2.85, 16.32], [-0.01, 0.84, 18.9], [-2.07, 7.37, 19.2], [-2.08, 2.76, 19.1], [-0.02, 4.69, 19.33], [-2.1, 2.66, 21.84], [0.02, 9.14, 22.13], [-4.15, 4.54, 22.18], [-2.19, 6.47, 22.68], [-8.22, 2.72, 6.67], [-6.16, 9.16, 6.65], [-10.28, 4.48, 7.19], [-8.22, 6.46, 7.14], [-10.28, 4.55, 9.88], [-8.22, 1.83, 9.94], [-8.22, 6.52, 9.96], [2.05, 8.41, 10.18], [-8.22, 6.39, 12.81], [-10.28, 3.7, 13.04], [2.06, 8.3, 13.04], [-8.22, 1.02, 13.27], [2.06, 8.22, 15.86], [-8.22, 5.54, 16.09], [-8.22, 0.93, 16.09], [-10.28, 2.85, 16.32], [-8.21, 0.86, 18.88], [2.07, 7.35, 19.19], [-10.28, 2.76, 19.12], [-8.2, 4.66, 19.4], [-10.28, 2.61, 21.89], [-0.1, 0.02, 22.19], [-0.04, 4.46, 22.09], [1.97, 6.25, 22.46], [-1.87, 4.22, 36.51], [-4.52, 5.19, 36.6], [-4.16, 2.41, 36.54], [-1.68, 1.3, 36.54], [-3.85, 6.68, 34.32], [-1.28, 5.53, 34.25], [-1.02, 2.65, 34.29], [-3.59, 3.8, 34.29], [-2.74, 2.26, 32.02], [-5.31, 3.41, 32.01], [-2.99, 5.13, 32.02], [-0.42, 3.98, 32.02], [-4.72, 4.72, 29.74], [-2.16, 3.57, 29.74], [0.16, 5.29, 29.74], [-2.41, 6.44, 29.74], [-1.58, 4.93, 27.37], [-4.12, 6.06, 27.46], [-3.89, 3.16, 27.47], [-1.3, 2.05, 27.47], [-5.64, 2.72, 25.06], [-2.94, 1.73, 25.14], [-0.63, 3.39, 25.16], [-3.39, 4.46, 25.27], [-9.06, 1.92, 36.51], [0.62, 2.89, 36.6], [-11.36, 0.1, 36.54], [-4.76, 8.2, 36.54], [1.29, 4.37, 34.32], [-8.47, 3.23, 34.25], [-8.21, 0.35, 34.29], [-10.79, 1.5, 34.29], [-5.82, 9.16, 32.02], [-0.17, 1.11, 32.01], [-10.19, 2.83, 32.02], [-7.62, 1.68, 32.02], [0.42, 2.42, 29.74], [-9.35, 1.27, 29.74], [-7.03, 2.99, 29.74], [-9.6, 4.14, 29.74], [-8.76, 2.58, 27.42], [0.99, 3.77, 27.44], [-11.07, 0.88, 27.49], [-4.36, 8.9, 27.49], [-0.46, 0.48, 25.36], [-6.03, 8.72, 25.2], [-7.83, 1.02, 25.28], [-10.53, 2.25, 25.18], [0.19, 8.82, 36.51], [-6.57, 0.58, 36.6], [-2.11, 7.01, 36.54], [0.37, 5.9, 36.54], [-5.9, 2.07, 34.32], [-3.33, 0.93, 34.25], [1.04, 7.26, 34.29], [-1.54, 8.41, 34.29], [-0.68, 6.86, 32.02], [-3.25, 8.01, 32.01], [-5.05, 0.53, 32.02], [1.63, 8.58, 32.02], [-6.78, 0.12, 29.74], [-0.1, 8.17, 29.74], [-1.89, 0.69, 29.74], [-4.46, 1.84, 29.74], [-3.6, 0.31, 27.49], [-6.17, 1.47, 27.49], [-1.8, 7.78, 27.47], [0.75, 6.65, 27.46], [-3.45, 7.3, 25.12], [-0.83, 6.36, 25.06], [1.44, 8.03, 25.27], [-1.22, 9.16, 25.32], [-7.01, 6.52, 36.51], [2.68, 7.49, 36.6], [-9.3, 4.71, 36.54], [-6.82, 3.6, 36.54], [3.35, 8.98, 34.32], [-6.42, 7.83, 34.25], [-6.16, 4.95, 34.29], [-8.73, 6.11, 34.29], [-7.88, 4.56, 32.02], [1.88, 5.71, 32.01], [-8.13, 7.43, 32.02], [-5.56, 6.28, 32.02], [2.47, 7.02, 29.74], [-7.29, 5.87, 29.74], [-4.98, 7.59, 29.74], [-7.55, 8.74, 29.74], [-6.67, 7.18, 27.38], [3.08, 8.35, 27.55], [-9.03, 5.48, 27.45], [-6.42, 4.31, 27.43], [1.63, 5.14, 25.07], [-8.11, 4.07, 25.24], [-5.82, 5.65, 25.06], [-8.43, 6.95, 25.25]], "largest_force_eV_per_A": 0.012}, "run_times": ["structure search with the learned potential PET-MAD and D3 (168 atoms): 174 s on 16 vCPUs (AMD EPYC).", "r²SCAN+rVV10 potentials and edges of a bulk crystal in our DFT code (4 atoms): 6 s on 16 vCPUs (AMD EPYC).", "HSE06 band edges of a bulk crystal in our DFT code (4 atoms): 39 s on 16 vCPUs (AMD EPYC).", "r²SCAN+rVV10 relaxation of a slab in our DFT code, 2 runs (72 to 168 atoms): 270 to 1,717 s each on 16 vCPUs (AMD EPYC, Intel Xeon).", "r²SCAN+rVV10 single point of a slab in our DFT code (168 atoms): 921 s on 60 vCPUs (Intel Xeon).", "r²SCAN+rVV10 single point of a slab in our DFT code (72 atoms): 360 s on 16 vCPUs (AMD EPYC).", "r²SCAN+rVV10 relaxation of a slab in our DFT code (96 atoms): 107 s on 16 vCPUs (AMD EPYC).", "r²SCAN+rVV10 single point of a slab in our DFT code (96 atoms): 65 s on 16 vCPUs (AMD EPYC)."]}